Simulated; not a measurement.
{"property": "ideal shear strength", "host": "MgAl2O4", "host_structure": "spinel", "load": "shear on (1 1 1) along [1 1 -2]", "series": ["Ideal strengths of spinel MgAl2O4", "The ideal strength of spinel crystals in shear on (1 1 1) along [1 1 -2]"], "definition": "The crystal's (1 1 1) planes, whose normal is z, are sheared evenly towards [1 1 -2], which is x, with its atoms and the other five stresses relaxed. The ideal strength is the first peak of the true stress against the engineering strain, along a path that keeps the cell's periodicity and the symmetry that the load leaves. It is an upper bound for a crystal with no defects, and real ones usually fail far below it.", "method": "r²SCAN, PBEsol and RPBE each relaxed the crystal and followed its own path, in VASP 6.6.1 (a patched build), in a cell of 14 atoms with 128 k-points and Gaussian smearing of 0.07 eV. All values are from plane waves to 600 eV and the PAW datasets Mg, Al and O_GW_new. Stresses were corrected for the basis's Pulay stress. An optimiser of ours relaxed whatever the load's symmetry leaves free, until what was left should change the stress by about 1% or 0.02 GPa, though a point, even the peak, can be some 6% high where the crystal is about to give way. The highest point was then nudged, within that symmetry, and relaxed again more tightly. A fall of under 2% or 0.03 GPa isn't counted as a peak. The peak is the highest calculated point, so its strain can be off by half a step, and its stress can be about 2% low. HSE06 is a single point at r²SCAN's peak, on 27 k-points. Its stress is the slope of its energy along that path, with r²SCAN's change to the finer mesh added, so it only estimates its own peak. The runs had no spin. r²SCAN's path was tested near its highest stress, and further back if it was unstable there. The test took the phonons by finite displacements (Phonopy), at the 2 wavevectors of a supercell of 28 atoms with 30 k-points, and long waves in every direction from the elastic constants under that stress. It misses instabilities at other wavevectors, and any that has healed by that strain. Wavevectors are in the conventional cell's reciprocal vectors. A long wave's stiffness isn't given where a phonon at Γ is imaginary. Gaps are those on the k-mesh. There is no spin–orbit coupling, zero-point motion or temperature.", "known_errors": "On the cases calculated so far, the main method missed its check against published measurements, most of them taken from abstracts or at second hand: a crystal's lowest limit in shear differed from the stress at an indenter's first pop-in by 38% (1.9 GPa) at the median of 22 crystals, and was the higher in 12, and the order was right in 83% of the pairs whose measurements differ by over 30%. In a sample of cases, a finer k-mesh with less smearing moved most peaks by under 1%, but several metals' by up to 7%. Where a curve pauses, the mesh can also decide whether that pause counts as the first peak, and so change the value severalfold. Single points in a second code, our DFT code, on the same structures gave most peak stresses within 2%, and all over 1 GPa within 6%. Where PBEsol's peak was estimated in the same way as HSE06's, as a test, it missed that functional's own by 1% at the median, but by over 10% in a few cases.", "peak_stress_GPa": {"r2SCAN": 25.0, "PBEsol": 23.0, "RPBE": 20.2, "HSE06": 24.6}, "agreement": "The methods span 4.8 GPa, or 21% of their mean size.", "strain_at_the_peak_percent": {"r2SCAN": 49.0, "PBEsol": 49.0, "RPBE": 49.0}, "how_the_path_ends": {"r2SCAN, PBEsol and RPBE": "The stress passes through a smooth peak."}, "earlier_instability": "In r²SCAN the path becomes unstable at about 33.2% strain and 14.6 GPa, which is 59% of its highest stress, by a soft phonon at Γ. Beyond that the crystal would leave this path. It may fail there, or turn into a less symmetric form that carries more, which wasn't followed.", "peak_stress_over_modulus_under_this_load_r2SCAN": 0.32, "unstrained_crystal": {"space_group": "Fd-3m (227)", "conventional_cell_to_which_the_indices_refer": {"r2SCAN": {"a_ang": 8.077}, "PBEsol": {"a_ang": 8.107}, "RPBE": {"a_ang": 8.226}}, "modulus_under_this_load_from_the_elastic_constants_r2SCAN_GPa": 78, "the_same_from_a_parabola_through_the_path's_first_three_points_r2SCAN_GPa": 79, "structure_r2SCAN": {"cell_ang": [[-1.649, 2.856, 4.663], [-1.649, -2.856, 4.663], [3.297, 0.0, 4.663]], "atoms_ang": ["Mg 0.000 0.000 0.000", "Mg 0.000 0.000 3.497", "Al 0.000 0.000 8.744", "Al -1.649 0.000 6.412", "Al 0.824 1.428 6.412", "Al 0.824 -1.428 6.412", "O 0.000 0.000 5.436", "O 1.470 0.000 7.515", "O -0.735 -1.273 7.515", "O -0.735 1.273 7.515", "O -1.470 0.000 9.973", "O 0.000 0.000 12.052", "O 0.735 1.273 9.973", "O 0.735 -1.273 9.973"]}}, "path_r2SCAN": {"columns": ["strain_percent", "stress_GPa", "energy_meV_per_atom", "volume_change_percent", "strain_along_z_percent", "the_Mg–O_bond_that_stretches_most_ang", "gap_eV"], "rows": ["0.0 | 0.0 | 0.0 | 0.0 | 0.0 | 1.938 | 6.23", "1.4 | 1.07 | 0.4 | 0.0 | 0.0 | 1.941 | 6.21", "3.5 | 2.55 | 2.7 | 0.0 | 0.0 | 1.944 | 6.19", "7.0 | 4.73 | 10.4 | -0.1 | 0.0 | 1.95 | 6.14", "10.5 | 6.5 | 22.2 | -0.3 | 0.0 | 1.957 | 6.1", "14.0 | 7.84 | 37.3 | -0.7 | -0.1 | 1.964 | 6.05", "17.5 | 8.87 | 55.1 | -1.1 | -0.3 | 1.973 | 6.01", "21.0 | 9.71 | 74.9 | -1.7 | -0.4 | 1.983 | 5.97", "24.5 | 10.5 | 96.3 | -2.4 | -0.6 | 1.997 | 5.91", "28.0 | 11.7 | 119.7 | -2.9 | -0.7 | 2.015 | 5.84", "31.5 | 13.5 | 145.8 | -3.3 | -0.8 | 2.041 | 5.73", "35.0 | 15.8 | 176.2 | -3.5 | -0.8 | 2.073 | 5.6", "38.5 | 18.4 | 211.3 | -3.5 | -0.7 | 2.112 | 5.43", "42.0 | 21.1 | 251.3 | -3.1 | -0.5 | 2.156 | 5.23", "45.5 | 23.5 | 295.9 | -2.6 | 0.0 | 2.208 | 5.01", "49.0 | 25.0 | 346.6 | -1.8 | 0.9 | 2.305 | 4.73", "50.7 | 24.9 | 373.6 | -1.4 | 1.5 | 2.369 | 4.54", "52.5 | 23.6 | 397.8 | -0.9 | 2.3 | 2.478 | 4.32"]}, "tests_of_stability_r2SCAN": {"columns": ["strain_percent", "lowest_phonon", "stiffness_of_the_softest_long_wave_GPa"], "rows": ["31.5 | 2.91 THz at q = (0.5, 0.5, -0.5) | 56.9", "35.0 | 3.04i THz at Γ | –", "38.5 | 5.25i THz at Γ | –", "42.0 | 6.75i THz at Γ | –", "49.0 | 8.64i THz at Γ | –"]}, "path_PBEsol_strain_percent_and_stress_GPa": "0.0 0.0; 1.4 0.97; 3.5 2.31; 7.0 4.27; 10.5 5.85; 14.0 7.08; 17.5 8.01; 21.0 8.78; 24.5 9.57; 28.0 10.7; 31.5 12.4; 35.0 14.5; 38.5 16.9; 42.0 19.4; 45.5 21.6; 49.0 23.0; 50.7 23.0; 52.5 21.7", "path_RPBE_strain_percent_and_stress_GPa": "0.0 0.0; 1.4 0.93; 3.5 2.25; 7.0 4.19; 10.5 5.81; 14.0 7.11; 17.5 8.15; 21.0 8.97; 24.5 9.72; 28.0 10.6; 31.5 11.9; 35.0 13.6; 38.5 15.4; 42.0 17.4; 45.5 19.0; 49.0 20.2; 52.5 19.6", "at_the_highest_stress_r2SCAN": {"space_group": "C2/m (12)", "stresses_xx_yy_zz_yz_xz_xy_GPa_tension_positive": [0.0, -0.02, -0.01, 0.0, 25.0, 0.0], "bonds_in_the_cell_with_their_lengths_unstrained_and_here_ang": ["2 Mg–O: 1.94 to 2.30", "4 Al–O: 1.92 to 2.21", "2 Mg–O: 1.94 to 2.23", "4 Al–O: 1.92 to 2.11", "4 Al–O: 1.92 to 2.02", "4 Al–O: 1.92 to 1.99", "4 Mg–O: 1.94 to 1.96", "4 Al–O: 1.92 to 1.79", "2 Al–O: 1.92 to 1.76", "2 Al–O: 1.92 to 1.73"], "new_neighbours_ang": ["4 Mg–O: 2.15"], "structure": {"cell_ang": [[0.757, 2.998, 4.704], [0.757, -2.998, 4.704], [5.341, 0.0, 4.704]], "atoms_ang": ["Mg 0.090 0.000 -0.235", "Mg 1.623 0.000 3.764", "Al 4.284 0.000 8.821", "Al 1.614 0.000 6.469", "Al 3.906 1.499 6.469", "Al 3.906 -1.499 6.469", "O 3.063 0.000 5.472", "O 5.008 0.000 7.250", "O 2.739 -1.195 7.792", "O 2.739 1.195 7.792", "O 3.561 0.000 10.391", "O 5.506 0.000 12.170", "O 5.830 1.195 9.850", "O 5.830 -1.195 9.850"]}}, "gaps_there_on_HSE06's_mesh_eV": {"HSE06": 5.66, "r2SCAN": 4.73}, "run_times": ["r²SCAN relaxation of the crystal, in VASP (14 atoms): 159 s on 32 vCPUs (AMD EPYC).", "r²SCAN relaxations along the path, in VASP, 2 runs (14 atoms): 567 to 1,343 s each on 32 vCPUs (AMD EPYC).", "HSE06 single point at the peak, in VASP (14 atoms): 359 s on 32 vCPUs (AMD EPYC).", "r²SCAN single point at the peak, in VASP (14 atoms): 22 s on 32 vCPUs (AMD EPYC).", "r²SCAN phonons and stiffness of the unstrained crystal, in VASP (14 atoms): 521 s on 32 vCPUs (AMD EPYC).", "r²SCAN phonons and stiffness of the strained crystal, in VASP, 5 runs (28 atoms): 1,441 to 2,177 s each on 32 vCPUs (AMD EPYC).", "PBEsol relaxation of the crystal, in VASP (14 atoms): 25 s on 32 vCPUs (AMD EPYC).", "PBEsol relaxations along the path, in VASP (14 atoms): 674 s on 32 vCPUs (AMD EPYC).", "RPBE relaxation of the crystal, in VASP (14 atoms): 29 s on 32 vCPUs (Intel Xeon).", "RPBE relaxations along the path, in VASP (14 atoms): 679 s on 32 vCPUs (AMD EPYC)."]}